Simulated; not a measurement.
{"series": "Reactions of IrH(PF3)3 in the gas: oxidative addition", "what_changes": "the other molecule", "about": "These values are gathered from the members' own records, and the series may have further members that aren't given here. A pair of members is compared in the methods that have both. The methods disagree on it if two put it in opposite orders, each by more than any stated margin, and it's otherwise too close to tell if one is within that margin. Signs are counted likewise. A percentage is null where the mean size is within the margin. Agreement between methods doesn't show that they're right.", "quantities": [{"quantity": "the reaction's enthalpy at 298 K, in kJ/mol", "methods_and_checks": ["Single points in def2-TZVPD in PySCF, on ωB97X-D3(BJ) structures (or in a few cases ωB97X-V's) that the learned potential OrbMol-v2 proposed, with harmonic thermal terms. Each is one reaction of free molecules in the gas, which was listed by rule, and the pair may react faster in another way. Against measurements on small molecules, ωB97M-V missed three of our five marks. Its reaction enthalpies are off by 7 kJ/mol on average (8%) in 27 cases with no transition metal, which passed, and by 20 (24%) in 14 with one, which missed. Its 16 rates of abstraction are off threefold on average, which passed. Its 12 other rates are off twentyfold, and their changes between like cases by 106%, which missed. The worst are its only two of transition metals: Ti(NMe2)4 with NH3 is ten million times too slow, for no known reason, and Fe(CO)4 with H2, which changes spin, 20,000 times too fast. Its 20 activation energies are off by 7 kJ/mol (42%), which missed. In that order CCSD(T), which lacks that Ti case, is off by 6%, 16%, elevenfold, eightfold and 21%. Four more cases have no calculated rate. Nearly all the rates are of silanes and germanes, and none is of Mo, W, Ru, Rh or Ir, nor of an exchange between centres, a silylation, an addition to an oxo or a transfer of O."], "members": [{"member": "IrH(PF3)3 + CH3CH2I → IrH(C2H5)I(PF3)3", "note": "Its own record has doubts.", "ωB97M-V": -139.7, "PW6B95-D3(BJ)": -128.2, "PBE0-D3(BJ)": -137.8, "r²SCAN-D4": -137.3}, {"member": "IrH(PF3)3 + CH4 → IrH2(CH3)(PF3)3", "note": "Its own record has doubts.", "ωB97M-V": -34.2, "PW6B95-D3(BJ)": -12.5, "PBE0-D3(BJ)": -30.7, "r²SCAN-D4": -31.9}, {"member": "IrH(PF3)3 + H2 → IrH3(PF3)3", "ωB97M-V": -126.9, "PW6B95-D3(BJ)": -104.2, "PBE0-D3(BJ)": -124.1, "r²SCAN-D4": -123.0}, {"member": "IrH(PF3)3 + H2O → IrH2(OH)(PF3)3", "note": "Its own record has doubts.", "ωB97M-V": -22.9, "PW6B95-D3(BJ)": -6.9, "PBE0-D3(BJ)": -15.1, "r²SCAN-D4": -32.1}, {"member": "IrH(PF3)3 + HCl → IrH2Cl(PF3)3", "note": "Its own record has doubts.", "ωB97M-V": -120.3, "PW6B95-D3(BJ)": -101.9, "PBE0-D3(BJ)": -114.8, "r²SCAN-D4": -119.9}, {"member": "IrH(PF3)3 + HI → IrH2I(PF3)3", "note": "Its own record has doubts.", "ωB97M-V": -169.5, "PW6B95-D3(BJ)": -153.9, "PBE0-D3(BJ)": -167.8, "r²SCAN-D4": -164.6}, {"member": "IrH(PF3)3 + N2H4 → IrH(NH2)2(PF3)3", "note": "Its own record has doubts.", "ωB97M-V": -87.7, "PW6B95-D3(BJ)": -75.6, "PBE0-D3(BJ)": -84.9, "r²SCAN-D4": -108.5}, {"member": "IrH(PF3)3 + Si2H6 → IrH(SiH3)2(PF3)3", "note": "Its own record has doubts.", "ωB97M-V": -205.2, "PW6B95-D3(BJ)": -182.1, "PBE0-D3(BJ)": -195.9, "r²SCAN-D4": -186.6}, {"member": "IrH(PF3)3 + SiH2Cl2 → IrH(SiH2Cl)Cl(PF3)3", "note": "Its own record has doubts.", "ωB97M-V": -75.9, "PW6B95-D3(BJ)": -61.7, "PBE0-D3(BJ)": -74.7, "r²SCAN-D4": -71.8}, {"member": "IrH(PF3)3 + SiH2Cl2 → IrH2(SiHCl2)(PF3)3", "note": "Its own record has doubts.", "ωB97M-V": -176.2, "PW6B95-D3(BJ)": -155.8, "PBE0-D3(BJ)": -175.0, "r²SCAN-D4": -168.7}, {"member": "IrH(PF3)3 + SiH4 → IrH2(SiH3)(PF3)3", "note": "Its own record has doubts.", "ωB97M-V": -157.8, "PW6B95-D3(BJ)": -137.4, "PBE0-D3(BJ)": -158.6, "r²SCAN-D4": -153.2}], "agreement": {"margin": 4.0, "all methods": {"on_each_member's_sign": {"agree": 11, "disagree": 0}, "on_each_pair's_order": {"agree": 52, "disagree": 0, "too_close_to_tell": 3}}, "PW6B95-D3(BJ) against ωB97M-V": {"on_each_member's_sign": {"agree": 11, "disagree": 0}, "on_each_pair's_order": {"agree": 53, "disagree": 0, "too_close_to_tell": 2}, "mean_difference": 17.8, "mean_absolute_difference_as_percent_of_the_mean_size": 14.9, "mean_absolute_difference_in_changes_between_members_as_percent_of_their_mean_size": 7.1}, "PBE0-D3(BJ) against ωB97M-V": {"on_each_member's_sign": {"agree": 11, "disagree": 0}, "on_each_pair's_order": {"agree": 55, "disagree": 0}, "mean_difference": 3.35, "mean_absolute_difference_as_percent_of_the_mean_size": 2.9, "mean_absolute_difference_in_changes_between_members_as_percent_of_their_mean_size": 4.9}, "r²SCAN-D4 against ωB97M-V": {"on_each_member's_sign": {"agree": 11, "disagree": 0}, "on_each_pair's_order": {"agree": 53, "disagree": 0, "too_close_to_tell": 2}, "mean_difference": 1.7, "mean_absolute_difference_as_percent_of_the_mean_size": 6.0, "mean_absolute_difference_in_changes_between_members_as_percent_of_their_mean_size": 14.8}}}, {"quantity": "the enthalpy of the fastest path's highest saddle over the free reactants at 298 K, in kJ/mol", "methods_and_checks": ["Single points in def2-TZVPD in PySCF, on ωB97X-D3(BJ) structures (or in a few cases ωB97X-V's) that the learned potential OrbMol-v2 proposed, with harmonic thermal terms. Each is one reaction of free molecules in the gas, which was listed by rule, and the pair may react faster in another way. Against measurements on small molecules, ωB97M-V missed three of our five marks. Its reaction enthalpies are off by 7 kJ/mol on average (8%) in 27 cases with no transition metal, which passed, and by 20 (24%) in 14 with one, which missed. Its 16 rates of abstraction are off threefold on average, which passed. Its 12 other rates are off twentyfold, and their changes between like cases by 106%, which missed. The worst are its only two of transition metals: Ti(NMe2)4 with NH3 is ten million times too slow, for no known reason, and Fe(CO)4 with H2, which changes spin, 20,000 times too fast. Its 20 activation energies are off by 7 kJ/mol (42%), which missed. In that order CCSD(T), which lacks that Ti case, is off by 6%, 16%, elevenfold, eightfold and 21%. Four more cases have no calculated rate. Nearly all the rates are of silanes and germanes, and none is of Mo, W, Ru, Rh or Ir, nor of an exchange between centres, a silylation, an addition to an oxo or a transfer of O."], "members": [{"member": "IrH(PF3)3 + CH3CH2I → IrH(C2H5)I(PF3)3", "note": "Its own record has doubts.", "ωB97M-V": 66.5, "PW6B95-D3(BJ)": 60.7, "PBE0-D3(BJ)": 58.1, "r²SCAN-D4": 52.7}, {"member": "IrH(PF3)3 + CH4 → IrH2(CH3)(PF3)3", "note": "Its own record has doubts.", "ωB97M-V": 44.5, "PW6B95-D3(BJ)": 62.7, "PBE0-D3(BJ)": 43.9, "r²SCAN-D4": 45.4}, {"member": "IrH(PF3)3 + H2O → IrH2(OH)(PF3)3", "note": "Its own record has doubts.", "ωB97M-V": 98.3, "PW6B95-D3(BJ)": 109.6, "PBE0-D3(BJ)": 96.8, "r²SCAN-D4": 78.8}, {"member": "IrH(PF3)3 + HCl → IrH2Cl(PF3)3", "note": "Its own record has doubts.", "ωB97M-V": -2.4, "PW6B95-D3(BJ)": 5.7, "PBE0-D3(BJ)": -9.3, "r²SCAN-D4": -15.3}, {"member": "IrH(PF3)3 + Si2H6 → IrH(SiH3)2(PF3)3", "note": "Its own record has doubts.", "ωB97M-V": -6.3, "PW6B95-D3(BJ)": -11.9, "PBE0-D3(BJ)": -11.2, "r²SCAN-D4": -8.0}, {"member": "IrH(PF3)3 + SiH2Cl2 → IrH(SiH2Cl)Cl(PF3)3", "note": "Its own record has doubts.", "ωB97M-V": 12.0, "PW6B95-D3(BJ)": 17.0, "PBE0-D3(BJ)": 6.4, "r²SCAN-D4": 11.0}], "agreement": {"margin": 4.0, "all methods": {"on_each_member's_sign": {"agree": 5, "disagree": 1}, "on_each_pair's_order": {"agree": 13, "disagree": 1, "too_close_to_tell": 1}}, "PW6B95-D3(BJ) against ωB97M-V": {"on_each_member's_sign": {"agree": 5, "disagree": 0, "too_close_to_tell": 1}, "on_each_pair's_order": {"agree": 13, "disagree": 0, "too_close_to_tell": 2}, "mean_difference": 5.2, "mean_absolute_difference_as_percent_of_the_mean_size": 23.5, "mean_absolute_difference_in_changes_between_members_as_percent_of_their_mean_size": 22.8}, "PBE0-D3(BJ) against ωB97M-V": {"on_each_member's_sign": {"agree": 5, "disagree": 0, "too_close_to_tell": 1}, "on_each_pair's_order": {"agree": 14, "disagree": 0, "too_close_to_tell": 1}, "mean_difference": -4.65, "mean_absolute_difference_as_percent_of_the_mean_size": 12.1, "mean_absolute_difference_in_changes_between_members_as_percent_of_their_mean_size": 7.3}, "r²SCAN-D4 against ωB97M-V": {"on_each_member's_sign": {"agree": 5, "disagree": 0, "too_close_to_tell": 1}, "on_each_pair's_order": {"agree": 14, "disagree": 0, "too_close_to_tell": 1}, "mean_difference": -8.0, "mean_absolute_difference_as_percent_of_the_mean_size": 21.7, "mean_absolute_difference_in_changes_between_members_as_percent_of_their_mean_size": 19.9}}}]}